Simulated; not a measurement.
{"material": "P6₃/mmc Ru(0001) on P2/c NiWO₄(120)", "family": "metals on semiconductors and insulators", "design": {"substrate": "NiWO4", "film": "Ru", "fit": 1}, "method": "One abrupt interface between two stoichiometric slabs in vacuum, at 0 K, with the film strained to the substrate. Indices are on the axes of each space group's standard setting. Each crystal was relaxed beforehand in r²SCAN+rVV10 in VASP. The learned potential PET-MAD ranked its faces and endings, and with D3 chose the arrangement, and but for magnetic metals and some other magnets set the film's thinning and inner displacements and each slab's far face, which DFT holds as they are. r²SCAN+rVV10 in our DFT code (PAW, 480 eV, dipole correction) relaxed up to 6 Å on each side of the interface, and the same atoms of each slab alone, for up to three pairs of endings. The values are those of the pair with the highest work of separation less the cost of its two cuts, which is the potential's less what the bare slabs gain in DFT. Band edges are those of the unstrained bulk crystals in HSE06, plus any spin–orbit shift from r²SCAN in VASP, lined up by the atoms' potentials in each slab's middle, and followed to the interface along any field there.", "check_against_measurements": {"summary": "The barriers were compared with published measurements on 249 pairs, whatever face was measured and with a pair's two barriers related by its measured gap, and were 0.45 eV off for electrons and 0.53 for holes (root mean square), with the largest misses on wide gaps. Their differences between two substrates under one metal beat predicting none, though for electrons only narrowly without the gaps of over 5 eV, but those between two metals on one substrate didn't: they were 0.44 eV off against 0.38, though 70% of those measured at 0.2 eV or more had the right sign. The works were compared with those of 62 pairs, mostly from liquid drops on ceramics or glass and then raised by 28% (the median by which the solid metals' calculated surface energies exceed their liquids' measured surface tensions), and were 0.76 J/m² too high on average, most of all on nitrides, SiC and diamond, and their differences were worse than predicting none (1.04 against 0.54 J/m²). The dipole is unchecked. Where two metals' barriers were calculated to differ by 0.65 eV or more, the measured difference was typically a third of that, so a ranking of metals is the calculation's, and may not hold in real contacts. The 25 electron barriers that were calculated at 0.6 eV or less, with 1.5 eV or more for holes, were 0.5 eV too low on average. About a fifth of the library was added after this comparison: most of its magnets, ordered alloys and semimetals, every crystal of over 24 atoms, and those with Pr, Nd or a noble gas. Eleven electron barriers with those metals, seven of them Cr's, were then 0.77 eV off, or 0.43 without Cr on BN, which was 2.2 eV too low. Three more were stopped unfinished.", "properties": {"electron barrier": {"bar": "missed, with an error in a change of substrate of 0.63 eV, against a bar of 0.40 and 1.31 for predicting no change", "least_change_taken_as_resolved": "0.65 eV"}, "hole barrier": {"bar": "missed, with an error in a change of substrate of 0.80 eV, against a bar of 0.40 and 1.71 for predicting no change", "least_change_taken_as_resolved": "0.8 eV"}}, "failed": {"a barrier's change between two metals on one substrate": "an error of 0.44 eV, against a bar of 0.40 and 0.38 for predicting no change", "work of separation": "an error in a change of 1.04 J/m², against a bar of 0.45 and 0.54 for predicting no change"}}, "known_limit": "Against measurements of liquid metals on crystals with a gap, this method's works of separation did worse than predicting no change. They are those of ideal, clean faces, and can be many times the measured ones, above all on diamond, SiC and nitrides.", "warnings": ["HSE06 can miss a magnet's gap by over 1 eV. It makes those of iron(III)'s and chromium(III)'s oxides too wide, and those of manganese(II)'s compounds too narrow.", "Nothing tests how far the two crystals would react in time, or whether this interface could be grown. Other faces, endings or oxygen contents can give very different values."], "caution": "Some of these results are doubtful; see the notes after them.", "substrate": {"formula": "NiWO4", "space_group": "P2/c", "lattice_lengths_A": [4.557, 5.634, 4.89], "face": "(120)", "cells_in_the_ending": 1, "outer_planes_before_relaxing": "Ni, O₂ at 0.4 Å, WO at 1.4 Å, O₃ at 1.7 Å (the cut goes through a plane of O₄, and leaves it partly filled, with O₂)", "on_the_relaxed_bare_face": "each element's outermost atom lies at a depth of 0.0 Å for O, 0.6 Å for Ni and 1.3 Å for W", "hse06_gap_eV": 3.89, "r2scan_rvv10_gap_without_spin_orbit_coupling_eV": 2.11, "spin_orbit_coupling_included": false, "bare_ionisation_energy_eV": 8.19, "bare_electron_affinity_eV": 4.31}, "film": {"formula": "Ru", "space_group": "P6_3/mmc", "lattice_lengths_A": [2.699, 2.699, 4.267], "face": "(0001)", "cells_in_the_ending": 1, "outer_planes_before_relaxing": "Ru, Ru at 2.1 Å", "note": "The lattice lengths are the unstrained crystal's, and the bare levels the strained film's.", "bare_work_function_eV": 5.04}, "fit": "8 cells of Ru(0001) on 1 of NiWO₄(120), with [1-100] along [001], in 52.4 Å² and 144 atoms; the film is strained by +4.6% and −0.8% in the plane and −0.7% along its normal", "values": {"electron_barrier_eV": 0.95, "hole_barrier_eV": 2.94, "work_of_separation_J_per_m2": 1.04, "shortest_distance_across_A": 2.11, "interface_dipole_eV": -0.21}, "standard_errors": {}, "definitions": {"electron_barrier_eV": "The substrate's conduction edge less the Fermi level.", "hole_barrier_eV": "The Fermi level less the substrate's valence edge.", "work_of_separation_J_per_m2": "The energy to part the interface into two relaxed slabs, with the film still strained.", "shortest_distance_across_A": "The shortest distance between an atom of the substrate and one of the film.", "interface_dipole_eV": "How far joining raises the film's levels against the substrate's, from where a common vacuum level puts them."}, "search": ["the learned potential PET-MAD, with D3's dispersion, relaxed 32 placings, and has a work of separation of 0.67 J/m² for this one", "NiWO₄ ends, before relaxing and in one cell of its face, in Ni, O₂ at 0.4 Å, WO at 1.4 Å, O₃ at 1.7 Å (the cut goes through a plane of O₄, and leaves it partly filled, with O₂)", "Ru ends, before relaxing and in one cell of its face, in Ru, Ru at 2.1 Å", "the potential has no spin, and was given Mg in place of Ni"], "other_endings": [], "bonding": "shortest distance across 2.11 Å (Ru–O, the film's atom first); contacts within 1.17 times their covalent radii and 0.7 Å of both atoms' shortest: Ru–O 3.8 per nm² at 2.11–2.18 Å, Ru–Ni 5.7 per nm² at 2.59–2.75 Å", "magnetism": ["bulk NiWO₄ is antiferromagnetic, with 1.6 µB on Ni, which came lowest from 7 collinear starts in VASP's r²SCAN before it was relaxed, by 11 meV for each magnetic atom; longer and non-collinear orders weren't tried, and the real crystal's may differ", "in our DFT code's spheres, which differ from VASP's, its magnetic atoms nearest the interface have 1.2 µB on Ni, against 1.6 µB on Ni at the bare face; inside the slab they have 1.6 µB on Ni", "NiWO₄'s cells are counted as magnetic ones, and its slab's moments needn't cancel", "NiWO₄'s edges leave out spin–orbit coupling", "with spins started as in the bulk, the joined cell has −0.5 µB, and its parts 0.0"], "moments_of_the_structures_atoms_bohr_magnetons": [-1.59, -0.04, -0.05, -0.01, -0.03, 0.03, 0.02, -0.04, 0.0, 1.65, 0.02, -0.1, 0.02, -0.07, -1.64, 0.0, 0.02, -0.05, -0.07, 0.03, -0.0, -1.64, -0.05, 0.02, -0.03, 0.04, 1.63, -0.0, -0.02, 0.06, 0.05, -0.02, -0.0, 1.63, 0.06, -0.02, 0.02, -0.05, -1.62, -0.0, 0.02, -0.05, -0.06, 0.02, -0.0, -1.62, -0.05, 0.02, -0.02, 0.05, 1.62, 0.0, -0.02, 0.06, 0.05, -0.02, 0.0, 1.62, 0.06, -0.02, 0.02, -0.06, -1.63, 0.0, 0.02, -0.05, -0.06, 0.02, 0.0, -1.63, -0.05, 0.02, -0.02, 0.05, 1.63, 0.0, -0.03, 0.07, 0.05, -0.02, 0.0, 1.62, 0.06, -0.02, 0.03, -0.02, -1.61, 0.0, 0.01, -0.02, -0.03, 0.03, 0.01, 0.03, 0.02, 1.21, -0.02, -0.01, -0.0, -0.01, -0.07, 0.01, -0.0, -0.0, 0.0, 0.0, -0.02, -0.01, 0.01, 0.01, 0.0, 0.0, -0.01, 0.01, -0.0, -0.0, 0.0, 0.0, -0.0, 0.01, 0.01, 0.01, -0.0, 0.0, 0.0, 0.01, -0.02, -0.01, 0.0, 0.0, -0.0, 0.05, 0.01, -0.0, -0.0, -0.01, -0.0, 0.01, 0.02, 0.01, 0.01, 0.01, 0.02, 0.13], "structure": {"cell_A": [[4.89, 0.0, 0.0], [-0.04, 10.714, 0.0], [0.0, 0.0, 46.08]], "symbols": "Ni O O W O O O O W Ni O O O O Ni W O O O O W Ni O O O O Ni W O O O O W Ni O O O O Ni W O O O O W Ni O O O O Ni W O O O O W Ni O O O O Ni W O O O O W Ni O O O O Ni W O O O O W Ni O O O O Ni W O O O O W O O Ni Ru Ru Ru Ru Ru Ru Ru Ru Ru Ru Ru Ru Ru Ru Ru Ru Ru Ru Ru Ru Ru Ru Ru Ru Ru Ru Ru Ru Ru Ru Ru Ru Ru Ru Ru Ru Ru Ru Ru Ru Ru Ru Ru Ru Ru Ru Ru Ru", "substrate_atoms": 96, "positions_from_the_learned_potential_A": [[0.63, 6.97, 7.45], [4.35, 8.46, 7.0], [0.71, 5.12, 6.88], [1.45, 4.07, 8.13], [3.06, 4.76, 8.3], [1.53, 2.33, 7.84], [2.76, 10.48, 8.15], [2.13, 7.77, 8.44], [3.61, 9.0, 8.53], [1.27, 0.72, 9.09], [4.43, 1.65, 9.58], [4.68, 7.12, 9.36], [0.29, 9.59, 9.41], [0.57, 4.39, 9.67], [3.75, 5.43, 10.04], [1.25, 7.89, 10.39], [2.78, 8.95, 10.51], [2.01, 6.32, 10.78], [2.96, 3.68, 10.82], [2.14, 1.02, 10.93], [3.71, 2.07, 11.11], [1.26, 4.47, 11.63], [4.43, 5.59, 12.0], [4.61, 0.38, 12.0], [0.37, 2.72, 12.03], [0.45, 8.31, 11.92], [3.64, 9.37, 12.38], [1.25, 1.06, 12.9], [2.82, 2.13, 13.09], [1.98, 10.17, 13.23], [2.91, 7.6, 13.24], [2.11, 4.93, 13.38], [3.68, 6.0, 13.57], [1.22, 8.42, 13.98], [4.42, 9.46, 14.39], [4.56, 4.28, 14.42], [0.35, 6.65, 14.44], [0.49, 1.48, 14.48], [3.69, 2.51, 14.88], [1.23, 4.93, 15.29], [2.8, 6.01, 15.48], [2.0, 3.34, 15.63], [2.93, 0.76, 15.63], [2.09, 8.8, 15.77], [3.66, 9.88, 15.97], [1.24, 1.58, 16.38], [4.44, 2.62, 16.78], [4.54, 8.16, 16.81], [0.33, 10.53, 16.84], [0.47, 5.35, 16.87], [3.67, 6.39, 17.27], [1.21, 8.81, 17.69], [2.78, 9.88, 17.88], [1.98, 7.21, 18.02], [2.91, 4.64, 18.03], [2.11, 1.96, 18.17], [3.68, 3.04, 18.36], [1.22, 5.46, 18.77], [4.42, 6.5, 19.18], [4.56, 1.32, 19.21], [0.35, 3.69, 19.24], [0.45, 9.23, 19.27], [3.65, 10.26, 19.67], [1.23, 1.97, 20.08], [2.8, 3.05, 20.27], [2.0, 0.37, 20.42], [2.89, 8.51, 20.42], [2.09, 5.84, 20.57], [3.64, 6.9, 20.72], [1.21, 9.3, 21.22], [4.41, 10.4, 21.74], [4.53, 5.25, 21.63], [0.29, 7.58, 21.65], [0.47, 2.38, 21.68], [3.65, 3.5, 21.99], [1.19, 5.91, 22.54], [2.74, 6.96, 22.71], [1.96, 4.3, 22.85], [2.91, 1.68, 22.89], [2.05, 9.75, 23.11], [3.65, 0.1, 23.25], [1.18, 2.53, 23.6], [4.38, 3.66, 24.03], [4.54, 9.09, 24.18], [0.19, 0.84, 24.33], [0.48, 6.32, 24.09], [3.64, 7.26, 24.48], [1.24, 9.65, 25.02], [2.7, 0.19, 25.19], [2.11, 8.19, 25.44], [3.38, 5.69, 25.82], [2.01, 3.17, 25.37], [3.57, 3.94, 25.58], [4.5, 2.81, 26.69], [0.47, 10.07, 26.61], [4.14, 0.86, 26.32], [1.0, 0.87, 39.2], [0.14, 2.21, 37.16], [0.98, 0.87, 35.03], [0.14, 2.2, 32.94], [0.93, 0.87, 30.79], [0.08, 2.27, 28.74], [0.99, 3.55, 39.2], [0.13, 4.89, 37.16], [0.97, 3.55, 35.03], [0.12, 4.89, 32.93], [0.96, 3.54, 30.81], [0.14, 4.91, 28.79], [3.44, 2.21, 39.2], [2.58, 3.55, 37.16], [3.42, 2.21, 35.03], [2.58, 3.55, 32.94], [3.42, 2.2, 30.81], [2.52, 3.53, 28.79], [0.98, 6.23, 39.2], [0.12, 7.57, 37.16], [0.96, 6.23, 35.03], [0.11, 7.57, 32.93], [0.98, 6.23, 30.8], [0.12, 7.56, 28.78], [3.43, 4.89, 39.2], [2.57, 6.23, 37.16], [3.41, 4.89, 35.03], [2.57, 6.23, 32.94], [3.39, 4.89, 30.81], [2.56, 6.21, 28.74], [0.97, 8.91, 39.2], [0.11, 10.24, 37.16], [0.95, 8.91, 35.03], [0.1, 10.25, 32.93], [0.94, 8.92, 30.8], [0.13, 10.22, 28.7], [3.42, 7.57, 39.2], [2.56, 8.9, 37.16], [3.4, 7.57, 35.03], [2.56, 8.9, 32.93], [3.39, 7.56, 30.8], [2.55, 8.88, 28.76], [3.41, 10.25, 39.2], [2.59, 0.87, 37.16], [3.39, 10.25, 35.03], [2.58, 0.86, 32.93], [3.41, 10.23, 30.78], [2.55, 0.87, 28.8]], "relaxed_positions_A": [[0.63, 6.97, 7.45], [4.35, 8.46, 7.0], [0.71, 5.12, 6.88], [1.45, 4.07, 8.13], [3.06, 4.76, 8.3], [1.53, 2.33, 7.84], [2.76, 10.48, 8.15], [2.13, 7.77, 8.44], [3.61, 9.0, 8.53], [1.27, 0.72, 9.09], [4.43, 1.65, 9.58], [4.68, 7.12, 9.36], [0.29, 9.59, 9.41], [0.57, 4.39, 9.67], [3.75, 5.43, 10.04], [1.25, 7.89, 10.39], [2.78, 8.95, 10.51], [2.01, 6.32, 10.78], [2.96, 3.68, 10.82], [2.14, 1.02, 10.93], [3.71, 2.07, 11.11], [1.26, 4.47, 11.63], [4.43, 5.59, 12.0], [4.61, 0.38, 12.0], [0.37, 2.72, 12.03], [0.45, 8.31, 11.92], [3.64, 9.37, 12.38], [1.25, 1.06, 12.9], [2.82, 2.13, 13.09], [1.98, 10.17, 13.23], [2.91, 7.6, 13.24], [2.11, 4.93, 13.38], [3.68, 6.0, 13.57], [1.22, 8.42, 13.98], [4.42, 9.46, 14.39], [4.56, 4.28, 14.42], [0.35, 6.65, 14.44], [0.49, 1.48, 14.48], [3.69, 2.51, 14.88], [1.23, 4.93, 15.29], [2.8, 6.01, 15.48], [2.0, 3.34, 15.63], [2.93, 0.76, 15.63], [2.09, 8.8, 15.77], [3.66, 9.88, 15.97], [1.24, 1.58, 16.38], [4.44, 2.62, 16.78], [4.54, 8.16, 16.81], [0.33, 10.53, 16.84], [0.47, 5.35, 16.87], [3.67, 6.39, 17.27], [1.21, 8.81, 17.69], [2.78, 9.88, 17.88], [1.98, 7.21, 18.02], [2.91, 4.64, 18.03], [2.11, 1.96, 18.17], [3.68, 3.04, 18.36], [1.22, 5.46, 18.77], [4.42, 6.5, 19.18], [4.56, 1.32, 19.21], [0.35, 3.69, 19.24], [0.45, 9.23, 19.27], [3.65, 10.26, 19.67], [1.23, 1.97, 20.08], [2.8, 3.05, 20.27], [2.0, 0.37, 20.42], [2.89, 8.51, 20.42], [2.09, 5.84, 20.57], [3.64, 6.89, 20.75], [1.2, 9.34, 21.19], [4.41, 10.38, 21.65], [4.53, 5.22, 21.62], [0.32, 7.58, 21.64], [0.45, 2.39, 21.65], [3.63, 3.46, 22.05], [1.18, 5.91, 22.55], [2.76, 6.94, 22.72], [1.97, 4.29, 22.86], [2.88, 1.68, 22.83], [2.05, 9.74, 23.05], [3.66, 0.09, 23.21], [1.15, 2.52, 23.53], [4.37, 3.57, 23.96], [4.52, 9.08, 24.11], [0.26, 0.79, 24.18], [0.4, 6.32, 24.07], [3.63, 7.28, 24.54], [1.22, 9.7, 24.97], [2.74, 0.19, 25.14], [2.08, 8.22, 25.36], [3.22, 5.64, 25.68], [1.85, 3.1, 25.3], [3.42, 3.89, 25.44], [4.22, 2.93, 26.78], [0.38, 10.06, 26.56], [4.0, 0.86, 26.52], [1.02, 0.86, 39.1], [0.17, 2.19, 37.07], [1.0, 0.85, 34.94], [0.17, 2.19, 32.82], [0.98, 0.86, 30.7], [0.11, 2.23, 28.68], [1.01, 3.53, 39.1], [0.16, 4.87, 37.07], [0.99, 3.53, 34.94], [0.16, 4.87, 32.83], [1.01, 3.54, 30.71], [0.17, 4.89, 28.72], [3.46, 2.2, 39.1], [2.61, 3.53, 37.07], [3.44, 2.19, 34.94], [2.61, 3.53, 32.83], [3.43, 2.18, 30.73], [2.58, 3.51, 28.72], [1.0, 6.21, 39.1], [0.15, 7.55, 37.07], [0.98, 6.21, 34.94], [0.15, 7.55, 32.83], [0.97, 6.22, 30.69], [0.15, 7.55, 28.7], [3.45, 4.87, 39.1], [2.6, 6.21, 37.07], [3.43, 4.87, 34.94], [2.6, 6.21, 32.82], [3.43, 4.87, 30.71], [2.58, 6.2, 28.68], [0.99, 8.89, 39.1], [0.14, 10.23, 37.07], [0.97, 8.89, 34.94], [0.14, 10.23, 32.82], [0.97, 8.89, 30.7], [0.15, 10.21, 28.65], [3.44, 7.55, 39.1], [2.59, 8.89, 37.07], [3.42, 7.55, 34.94], [2.59, 8.89, 32.82], [3.43, 7.55, 30.7], [2.58, 8.85, 28.7], [3.43, 10.23, 39.1], [2.62, 0.85, 37.07], [3.41, 10.23, 34.94], [2.61, 0.85, 32.82], [3.4, 10.23, 30.71], [2.63, 0.84, 28.71]], "largest_force_eV_per_A": 0.079}, "notes_on_the_results": {"warnings": ["NiWO₄'s bare levels, and so the dipole, are those of its partly filled plane, and may be far from a real surface's. So may the line-up, where the crystals hardly bond."]}, "run_times": ["structure search with the learned potential PET-MAD and D3 (144 atoms): 270 s on 16 vCPUs (Intel Xeon).", "r²SCAN+rVV10 potentials and edges of a bulk crystal in our DFT code (24 atoms): 18 s on 16 vCPUs (AMD EPYC).", "HSE06 band edges of a bulk crystal in our DFT code (24 atoms): 15 s on 60 vCPUs (AMD EPYC).", "r²SCAN+rVV10 relaxation of a slab in our DFT code, 4 runs (48 to 144 atoms): 49 to 4,146 s each on 16 vCPUs (AMD EPYC, Intel Xeon).", "r²SCAN+rVV10 single point of a slab in our DFT code (144 atoms): 1,354 s on 60 vCPUs (Intel Xeon).", "r²SCAN+rVV10 single point of a slab in our DFT code, 2 runs (48 to 96 atoms): 61 to 318 s each on 16 vCPUs (AMD EPYC)."]}